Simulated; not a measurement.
{"series": "Ideal strengths of W5Si3-type W5Si3", "what_changes": "the load", "about": "These values are gathered from the members' own records, and the series may have further members that aren't given here. A pair of members is compared in the methods that have both. The methods disagree on it if two put it in opposite orders, each by more than any stated margin, and it's otherwise too close to tell if one is within that margin. Signs are counted likewise. A percentage is null where the mean size is within the margin. Agreement between methods doesn't show that they're right.", "quantities": [{"quantity": "the peak stress, in GPa", "methods_and_checks": [{"for": ["tension along [0 0 1]", "tension along [1 0 0]", "tension along [1 1 0]"], "about": "The ideal strength is the first peak of the true stress against the engineering strain, along a path that keeps the cell's periodicity and the symmetry that the load leaves. It is an upper bound for a crystal with no defects, and real ones usually fail far below it. Each functional followed its own path in VASP 6.6.1 (a patched build). On the cases calculated so far, the main method missed its check against published measurements, most of them taken from abstracts or at second hand: the limit in tension should be at least the strength of the best whiskers, nanowires and sheets, and was 2.4 times that at the median of 31 axes. But it was over 10% below in 5, mostly fcc metals along [1 1 0], whose measurements are themselves doubtful. Over all, the order was right in 84% of the pairs whose measurements differ by over 30%."}, {"for": ["shear on (0 1 0) along [0 0 1]", "shear on (1 1 0) along [0 0 1]", "shear on (1 1 0) along [1 -1 1]"], "about": "The ideal strength is the first peak of the true stress against the engineering strain, along a path that keeps the cell's periodicity and the symmetry that the load leaves. It is an upper bound for a crystal with no defects, and real ones usually fail far below it. Each functional followed its own path in VASP 6.6.1 (a patched build). On the cases calculated so far, the main method missed its check against published measurements, most of them taken from abstracts or at second hand: a crystal's lowest limit in shear differed from the stress at an indenter's first pop-in by 38% (1.9 GPa) at the median of 22 crystals, and was the higher in 12, and the order was right in 83% of the pairs whose measurements differ by over 30%."}], "members": [{"member": "tension along [0 0 1]", "note": "In r²SCAN the path becomes unstable at very roughly 5.9% strain and 15.5 GPa, which is 48% of its highest stress, by a long elastic wave that runs along about (1, 0, 0) in x, y and z and moves the atoms along (0, 0, 1), or else by a phonon at Γ, which is imaginary in the same test. The tests place it only between 13.7 and 18.7 GPa. Beyond that the crystal would leave this path. It may fail there, or turn into a less symmetric form that carries more, which wasn't followed.", "r2SCAN": 32.2, "PBEsol": 33.7, "RPBE": 29.7}, {"member": "tension along [1 0 0]", "r2SCAN": 24.8, "PBEsol": 25.2, "RPBE": 22.0}, {"member": "tension along [1 1 0]", "note": "In r²SCAN the path becomes unstable at very roughly 10.0% strain and 25.8 GPa, which is 91% of its highest stress, by a long elastic wave that runs along about (1, 0, 0) in x, y and z and moves the atoms along (0, 0, 1), or else by a phonon at Γ, which is imaginary in the same test. The tests place it only between 25.8 and 27.8 GPa. Beyond that the crystal would leave this path. It may fail there, or turn into a less symmetric form that carries more, which wasn't followed.", "r2SCAN": 28.3, "PBEsol": 27.7, "RPBE": 24.7}, {"member": "shear on (0 1 0) along [0 0 1]", "r2SCAN": 18.2, "PBEsol": 17.4, "RPBE": 15.9}, {"member": "shear on (1 1 0) along [0 0 1]", "r2SCAN": 16.8, "PBEsol": 15.8, "RPBE": 14.5}, {"member": "shear on (1 1 0) along [1 -1 1]", "r2SCAN": 19.0, "PBEsol": 18.6, "RPBE": 16.6}], "agreement": {"margin": 0.2, "all methods": {"on_each_member's_sign": {"agree": 6, "disagree": 0}, "on_each_pair's_order": {"agree": 15, "disagree": 0}}, "PBEsol against r2SCAN": {"on_each_member's_sign": {"agree": 6, "disagree": 0}, "on_each_pair's_order": {"agree": 15, "disagree": 0}, "mean_difference": -0.15, "mean_absolute_difference_as_percent_of_the_mean_size": 3.4, "mean_absolute_difference_in_changes_between_members_as_percent_of_their_mean_size": 14.4}, "RPBE against r2SCAN": {"on_each_member's_sign": {"agree": 6, "disagree": 0}, "on_each_pair's_order": {"agree": 15, "disagree": 0}, "mean_difference": -2.65, "mean_absolute_difference_as_percent_of_the_mean_size": 11.4, "mean_absolute_difference_in_changes_between_members_as_percent_of_their_mean_size": 7.2}}}, {"quantity": "the strain at the peak, in per cent", "methods_and_checks": [{"for": ["tension along [0 0 1]", "tension along [1 0 0]", "tension along [1 1 0]"], "about": "The ideal strength is the first peak of the true stress against the engineering strain, along a path that keeps the cell's periodicity and the symmetry that the load leaves. It is an upper bound for a crystal with no defects, and real ones usually fail far below it. Each functional followed its own path in VASP 6.6.1 (a patched build). On the cases calculated so far, the main method missed its check against published measurements, most of them taken from abstracts or at second hand: the limit in tension should be at least the strength of the best whiskers, nanowires and sheets, and was 2.4 times that at the median of 31 axes. But it was over 10% below in 5, mostly fcc metals along [1 1 0], whose measurements are themselves doubtful. Over all, the order was right in 84% of the pairs whose measurements differ by over 30%."}, {"for": ["shear on (0 1 0) along [0 0 1]", "shear on (1 1 0) along [0 0 1]", "shear on (1 1 0) along [1 -1 1]"], "about": "The ideal strength is the first peak of the true stress against the engineering strain, along a path that keeps the cell's periodicity and the symmetry that the load leaves. It is an upper bound for a crystal with no defects, and real ones usually fail far below it. Each functional followed its own path in VASP 6.6.1 (a patched build). On the cases calculated so far, the main method missed its check against published measurements, most of them taken from abstracts or at second hand: a crystal's lowest limit in shear differed from the stress at an indenter's first pop-in by 38% (1.9 GPa) at the median of 22 crystals, and was the higher in 12, and the order was right in 83% of the pairs whose measurements differ by over 30%."}], "members": [{"member": "tension along [0 0 1]", "note": "In r²SCAN the path becomes unstable at very roughly 5.9% strain and 15.5 GPa, which is 48% of its highest stress, by a long elastic wave that runs along about (1, 0, 0) in x, y and z and moves the atoms along (0, 0, 1), or else by a phonon at Γ, which is imaginary in the same test. The tests place it only between 13.7 and 18.7 GPa. Beyond that the crystal would leave this path. It may fail there, or turn into a less symmetric form that carries more, which wasn't followed.", "r2SCAN": 37.5, "PBEsol": 37.5, "RPBE": 37.5}, {"member": "tension along [1 0 0]", "r2SCAN": 17.5, "PBEsol": 17.5, "RPBE": 17.5}, {"member": "tension along [1 1 0]", "note": "In r²SCAN the path becomes unstable at very roughly 10.0% strain and 25.8 GPa, which is 91% of its highest stress, by a long elastic wave that runs along about (1, 0, 0) in x, y and z and moves the atoms along (0, 0, 1), or else by a phonon at Γ, which is imaginary in the same test. The tests place it only between 25.8 and 27.8 GPa. Beyond that the crystal would leave this path. It may fail there, or turn into a less symmetric form that carries more, which wasn't followed.", "r2SCAN": 15.0, "PBEsol": 15.0, "RPBE": 15.0}, {"member": "shear on (0 1 0) along [0 0 1]", "r2SCAN": 22.6, "PBEsol": 22.5, "RPBE": 22.8}, {"member": "shear on (1 1 0) along [0 0 1]", "r2SCAN": 25.5, "PBEsol": 24.5, "RPBE": 25.6}, {"member": "shear on (1 1 0) along [1 -1 1]", "r2SCAN": 22.8, "PBEsol": 21.9, "RPBE": 21.9}], "agreement": {"margin": 2.0, "all methods": {"on_each_member's_sign": {"agree": 6, "disagree": 0}, "on_each_pair's_order": {"agree": 13, "disagree": 0, "too_close_to_tell": 2}}, "PBEsol against r2SCAN": {"on_each_member's_sign": {"agree": 6, "disagree": 0}, "on_each_pair's_order": {"agree": 13, "disagree": 0, "too_close_to_tell": 2}, "mean_difference": -0.333, "mean_absolute_difference_as_percent_of_the_mean_size": 1.4, "mean_absolute_difference_in_changes_between_members_as_percent_of_their_mean_size": 5.7}, "RPBE against r2SCAN": {"on_each_member's_sign": {"agree": 6, "disagree": 0}, "on_each_pair's_order": {"agree": 14, "disagree": 0, "too_close_to_tell": 1}, "mean_difference": -0.1, "mean_absolute_difference_as_percent_of_the_mean_size": 0.9, "mean_absolute_difference_in_changes_between_members_as_percent_of_their_mean_size": 4.2}}}]}